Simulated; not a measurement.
{"formula": "Rb2InP2S7", "space_group": "C2/m", "property": "effective masses", "method": {"name": "r²SCAN+rVV10 without spin–orbit coupling or phonons, as the bare bands' conductivity masses, averaged over each edge's carriers at 300 K", "program": "The DFT code and BoltzTraP2 26.3.1", "known_error": "We have no test on bands as narrow as its holes', whose masses depend strongly on the functional, and whose real carriers often hop as small polarons, while in our tests the electrons' masses of 12 semiconductors were 8% off HSE06's."}, "notes": ["A carrier's mass is the harmonic mean over directions.", "The distance to the next band is the least at one k-point, among the states within 0.1 eV of the edge.", "The remaining notes are on the crystal's structure and ground state.", "The gap in r²SCAN+rVV10 is typically 20 to 30% too narrow, by our tests."], "values": {"electron_mass_mₑ": 1.0, "electron_masses_by_direction_mₑ": {"along b": 0.56, "at 4° from c": 0.92, "at 4° from the normal to the bc plane": 19}, "electron_density_of_states_mass_mₑ": 1.8, "effective_density_of_conduction_states_at_300_K_per_cm3": 6.1e+19, "conduction_bottom_at": "Γ", "distance_to_the_next_conduction_band_eV": 0.39, "hole_mass_mₑ": 3.1, "hole_masses_by_direction_mₑ": {"along b": 1.4, "at 19° from the normal to the ab plane": 4.0, "at 19° from a": 29}, "hole_density_of_states_mass_mₑ": 5.0, "effective_density_of_valence_states_at_300_K_per_cm3": 2.8e+20, "valence_top_at": "Γ", "distance_to_the_next_valence_band_eV": 0.05}, "structure": {"cell": {"a": 14.631, "b": 10.745, "c": 8.699, "beta": 110.15}, "sites": [["Rb", "8j", 0.1711, 0.213, 0.6605], ["In", "4g", 0, 0.3107, 0], ["P", "4i", 0.0587, 0, 0.9413], ["P", "4i", 0.3914, 0, 0.6825], ["S", "4i", 0.0008, 0, 0.6995], ["S", "4i", 0.2738, 0, 0.4804], ["S", "4i", 0.3614, 0, 0.9026], ["S", "8j", 0.0283, 0.3403, 0.3034], ["S", "8j", 0.1408, 0.1544, 0.0381]], "relaxed_in": "r²SCAN+rVV10", "starting_structure": "a guess, made by putting other elements into another crystal's structure, and relaxing or resizing it with learned potentials"}, "ground_state": {"method": "r²SCAN+rVV10", "program": "dft", "energy_above_hull_meV_per_atom": 0, "magnetic_order": "none"}, "run_times": {"this_property": ["r²SCAN+rVV10 single point with band energies, 5 runs (24 atoms, 18 k-points): from 18 s (bands at 32 k-points) to 2.5 min (bands at 320 k-points) on 16 vCPUs (Intel Xeon), summing to 6.3 min.", "r²SCAN+rVV10 single point with band energies (24 atoms, 18 k-points, bands at 1 k-point): 19 s on 4 vCPUs (Intel Xeon).", "BoltzTraP2, band interpolation and Boltzmann transport (24 atoms, 8 bands, 489 irreducible k-points): 3 s on 4 vCPUs (AMD EPYC).", "Together these used 1.7 vCPU-hours."]}}